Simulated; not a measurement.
{"series": "Ag at the Σ11 (113)[1-10] symmetric tilt boundary of fcc metals", "what_changes": "the host", "about": "These values are gathered from the members' own records, and the series may have further members that aren't given here. A pair of members is compared in the methods that have both. The methods disagree on it if two put it in opposite orders, each by more than any stated margin, and it's otherwise too close to tell if one is within that margin. Signs are counted likewise. A percentage is null where the mean size is within the margin. Agreement between methods doesn't show that they're right.", "quantities": [{"quantity": "segregation energy, in eV: the guest's lowest form at the boundary less its lowest in the bulk, so negative where it's bound", "methods_and_checks": ["r²SCAN relaxations, from a learned potential's search, with the other methods as single points on those structures, scaled to their own lattices. They're at 0 K, with one guest in a small periodic cell. In our tests on 14 cases in metals, twice the area moved the lowest segregation energy by 0.04 eV on average (6% of the mean size, and at most 0.20 eV), and the change in the work of separation by 0.05 eV on average (5% of the mean size, and at most 0.39 eV). Harder searches on other potentials found a form over 0.05 eV lower, in the bulk or at the boundary, in none of 40 random cases, and on the faces in 1 of 40. This sort missed its lab check, of segregation energies in metals. Differences between guests' enthalpies in one metal were off by 0.43 eV, or 139% of their measured size. The median of three of our higher-energy boundaries stood for a polycrystal. Ours is the lowest site's energy at 0 K, while a measurement is made hot, and averages over many sites."], "members": [{"member": "Cu", "r²SCAN": -0.25, "PBEsol": -0.25, "RPBE": -0.21}, {"member": "Rh", "r²SCAN": -0.37, "PBEsol": -0.35, "RPBE": -0.34}, {"member": "Ir", "r²SCAN": -0.44, "PBEsol": -0.43, "RPBE": -0.43}], "agreement": {"margin": 0.05, "all methods": {"on_each_member's_sign": {"agree": 3, "disagree": 0}, "on_each_pair's_order": {"agree": 3, "disagree": 0}}, "PBEsol against r²SCAN": {"on_each_member's_sign": {"agree": 3, "disagree": 0}, "on_each_pair's_order": {"agree": 3, "disagree": 0}, "mean_difference": 0.01, "mean_absolute_difference_as_percent_of_the_mean_size": 2.8, "mean_absolute_difference_in_changes_between_members_as_percent_of_their_mean_size": 10.5}, "RPBE against r²SCAN": {"on_each_member's_sign": {"agree": 3, "disagree": 0}, "on_each_pair's_order": {"agree": 3, "disagree": 0}, "mean_difference": 0.0267, "mean_absolute_difference_as_percent_of_the_mean_size": 7.5, "mean_absolute_difference_in_changes_between_members_as_percent_of_their_mean_size": 15.8}}}, {"quantity": "change in the ideal work of separation, in eV for each guest, when the boundary is parted into two free faces, with the guest in its lowest form on or just under either face", "methods_and_checks": ["r²SCAN relaxations, from a learned potential's search, with the other methods as single points on those structures, scaled to their own lattices. They're at 0 K, with one guest in a small periodic cell. In our tests on 14 cases in metals, twice the area moved the lowest segregation energy by 0.04 eV on average (6% of the mean size, and at most 0.20 eV), and the change in the work of separation by 0.05 eV on average (5% of the mean size, and at most 0.39 eV). Harder searches on other potentials found a form over 0.05 eV lower, in the bulk or at the boundary, in none of 40 random cases, and on the faces in 1 of 40. This sort passed its lab check, of the sign of a guest's effect on cohesion in metals. Most of those measurements are loose, and the size of the change is unchecked."], "members": [{"member": "Cu", "r²SCAN": -0.51, "PBEsol": -0.45, "RPBE": -0.46}, {"member": "Rh", "r²SCAN": -1.06, "PBEsol": -1.08, "RPBE": -1.14}, {"member": "Ir", "r²SCAN": -1.63, "PBEsol": -1.6, "RPBE": -1.69}], "agreement": {"margin": 0.05, "all methods": {"on_each_member's_sign": {"agree": 3, "disagree": 0}, "on_each_pair's_order": {"agree": 3, "disagree": 0}}, "PBEsol against r²SCAN": {"on_each_member's_sign": {"agree": 3, "disagree": 0}, "on_each_pair's_order": {"agree": 3, "disagree": 0}, "mean_difference": 0.0233, "mean_absolute_difference_as_percent_of_the_mean_size": 3.4, "mean_absolute_difference_in_changes_between_members_as_percent_of_their_mean_size": 7.1}, "RPBE against r²SCAN": {"on_each_member's_sign": {"agree": 3, "disagree": 0}, "on_each_pair's_order": {"agree": 3, "disagree": 0}, "mean_difference": -0.03, "mean_absolute_difference_as_percent_of_the_mean_size": 5.9, "mean_absolute_difference_in_changes_between_members_as_percent_of_their_mean_size": 11.6}}}]}